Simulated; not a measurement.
{"material": "Fm-3m NiO(100) on Fm-3m PbSe(100)", "family": "junctions of semiconductors and insulators", "design": {"substrate": "PbSe", "film": "NiO", "fit": 1}, "method": "One abrupt interface between two stoichiometric slabs in vacuum, at 0 K, with the film strained to the substrate. Indices are on the axes of each space group's standard setting. Each crystal was relaxed beforehand in r²SCAN+rVV10 in VASP. The learned potential PET-MAD ranked its faces and endings, and with D3 chose the arrangement, and but for magnetic metals and some other magnets set the film's thinning and inner displacements and each slab's far face, which DFT holds as they are. r²SCAN+rVV10 in our DFT code (PAW, 480 eV, dipole correction) relaxed up to 6 Å on each side of the interface, and the same atoms of each slab alone, for up to three pairs of endings. The values are those of the pair with the highest work of separation less the cost of its two cuts, which is the potential's less what the bare slabs gain in DFT. Band edges are those of the unstrained bulk crystals in HSE06, plus any spin–orbit shift, lined up by the atoms' potentials in each slab's middle, and followed to the interface along any field there. The spin–orbit shifts of PbSe are HSE06's own, on that build. They're how far the whole zone's edges move, against the mean potential, when the coupling is turned on.", "check_against_measurements": {"summary": "The valence offsets were compared with published measurements on 103 pairs, whatever face was measured, and the conduction offsets on 40, many of them derived from measured gaps. They were 0.91 and 0.93 eV off (root mean square). Half of the valence offsets were within 0.38 eV, but 19 missed by over 1 eV, and the worst by 3.9 eV. Sorted afterwards, those with a face that is said to be made neutral by a partly filled plane, or with a warning of a field, did no better than predicting no change, and those with a gap of over 6 eV were about 1.2 eV off. The work and the dipole are unchecked. About a fifth of the library was added after this comparison: most of its magnets, ordered alloys and semimetals, every crystal of over 24 atoms, and those with Pr, Nd or a noble gas.", "properties": {"valence offset": {"bar": "missed, with a mean error in a change of 0.92 eV, against a bar of 0.35 and 1.76 for predicting no change", "least_change_taken_as_resolved": "0.95 eV"}, "conduction offset": {"bar": "missed, with a mean error in a change of 0.70 eV, against a bar of 0.35 and 1.42 for predicting no change", "least_change_taken_as_resolved": "0.95 eV"}}}, "known_limit": "Our DFT code often warns that a k-mesh, which is shifted off Γ, lacks the crystal's symmetry. For 107 bulk crystals with that warning, the HSE06 gaps were within 0.1 eV of VASP's. Its effect on the slabs is untested.", "warnings": ["HSE06 can miss a magnet's gap by over 1 eV. It makes those of iron(III)'s and chromium(III)'s oxides too wide, and those of manganese(II)'s compounds too narrow.", "Nothing tests how far the two crystals would react in time, or whether this interface could be grown. Other faces, endings or oxygen contents can give very different values."], "caution": "Some of these results are doubtful; see the notes after them.", "substrate": {"formula": "PbSe", "space_group": "Fm-3m", "lattice_lengths_A": [6.145, 6.145, 6.145], "face": "(100)", "cells_in_the_ending": 1, "outer_planes_before_relaxing": "PbSe, PbSe at 3.1 Å", "on_the_relaxed_bare_face": "each element's outermost atom lies at a depth of 0.0 Å for Se and 0.1 Å for Pb", "hse06_gap_eV": 0.15, "r2scan_rvv10_gap_without_spin_orbit_coupling_eV": 0.57, "spin_orbit_coupling_included": true, "bare_ionisation_energy_eV": 4.52, "bare_electron_affinity_eV": 4.36}, "film": {"formula": "NiO", "space_group": "Fm-3m", "lattice_lengths_A": [4.149, 4.149, 4.149], "face": "(100)", "cells_in_the_ending": 1, "outer_planes_before_relaxing": "Ni₂O₂, Ni₂O₂ at 2.1 Å", "on_the_relaxed_bare_face": "each element's outermost atom lies at a depth of 0.0 Å for O and 0.0 Å for Ni", "space_group_note": "The group is that without the spins. The cell was relaxed in a magnetic order of lower symmetry.", "note": "The lattice lengths are the unstrained crystal's, and the bare levels the strained film's.", "hse06_gap_eV": 4.62, "r2scan_rvv10_gap_without_spin_orbit_coupling_eV": 2.4, "spin_orbit_coupling_included": false, "bare_ionisation_energy_eV": 6.14, "bare_electron_affinity_eV": 1.52}, "fit": "2 cells of NiO(100) on 2 of PbSe(100), with [011] along [001], in 37.8 Å² and 104 atoms; the film is strained by +4.8% and +4.6% in the plane and −2.2% along its normal", "values": {"valence_offset_eV": -1.05, "conduction_offset_eV": 3.42, "work_of_separation_J_per_m2": 0.9, "shortest_distance_across_A": 2.74, "interface_dipole_eV": 0.58, "alignment": "straddling (type I), with the lower conduction edge in PbSe and the higher valence edge in PbSe"}, "standard_errors": {}, "definitions": {"valence_offset_eV": "The film's valence edge less the substrate's.", "conduction_offset_eV": "The film's conduction edge less the substrate's.", "work_of_separation_J_per_m2": "The energy to part the interface into two relaxed slabs, with the film still strained.", "shortest_distance_across_A": "The shortest distance between an atom of the substrate and one of the film.", "interface_dipole_eV": "How far joining raises the film's levels against the substrate's, from where a common vacuum level puts them."}, "search": ["the learned potential PET-MAD, with D3's dispersion, relaxed 32 placings, and has a work of separation of 0.59 J/m² for this one", "PbSe ends, before relaxing and in one cell of its face, in PbSe, PbSe at 3.1 Å", "NiO ends, before relaxing and in one cell of its face, in Ni₂O₂, Ni₂O₂ at 2.1 Å", "the potential has no spin, and was given Mg in place of Ni"], "other_endings": [], "bonding": "shortest distance across 2.74 Å (Ni–Se, the film's atom first); contacts within 1.17 times their covalent radii and 0.7 Å of both atoms' shortest: Ni–Se 5.3 per nm² at 2.74 Å, Ni–Pb 5.3 per nm² at 2.84 Å", "magnetism": ["bulk NiO is antiferromagnetic, with 1.6 µB on Ni, which came lowest from 3 collinear starts in VASP's r²SCAN before it was relaxed, by 170 meV for each magnetic atom; longer and non-collinear orders weren't tried, and the real crystal's may differ", "in our DFT code's spheres, which differ from VASP's, its magnetic atoms nearest the interface have 1.5 to 1.6 µB on Ni, against 1.6 µB on Ni at the bare face; inside the slab they have 1.6 µB on Ni", "NiO's cells are counted as magnetic ones, and its slab's moments needn't cancel", "with spins started as in the bulk, the joined cell has 0.0 µB, and its parts 0.0"], "moments_of_the_structures_atoms_bohr_magnetons": [-0.0, -0.0, 0.0, 0.0, 0.0, 0.0, 0.0, 0.0, 0.0, 0.0, 0.0, 0.0, 0.01, 0.02, 0.01, 0.01, 0.0, 0.0, -0.0, -0.0, -0.0, -0.0, -0.0, -0.0, -0.0, -0.0, -0.0, -0.0, -0.01, -0.02, -0.01, -0.01, 1.58, 0.05, -1.58, -0.05, 1.59, -0.04, -1.59, 0.04, 1.58, 0.0, -1.58, -0.0, 1.58, -0.0, -1.58, 0.0, 1.58, -0.0, -1.58, 0.0, 1.57, 0.0, -1.57, -0.0, 1.56, -0.0, -1.57, 0.01, 1.57, 0.02, -1.56, -0.05, 1.57, -0.04, -1.49, 0.05, 1.58, 0.05, -1.58, -0.05, 1.59, -0.04, -1.59, 0.04, 1.58, 0.0, -1.58, -0.0, 1.58, -0.0, -1.58, 0.0, 1.58, -0.0, -1.58, 0.0, 1.57, 0.0, -1.57, -0.0, 1.57, -0.01, -1.56, 0.0, 1.56, 0.05, -1.57, -0.02, 1.49, -0.05, -1.57, 0.04], "structure": {"cell_A": [[4.345, 4.345, 0.0], [-4.345, 4.345, 0.0], [0.0, 0.0, 56.0]], "symbols": "Pb Se Pb Se Pb Se Pb Se Pb Se Pb Se Pb Se Pb Se Pb Se Pb Se Pb Se Pb Se Pb Se Pb Se Pb Se Pb Se Ni O Ni O Ni O Ni O Ni O Ni O Ni O Ni O Ni O Ni O Ni O Ni O Ni O Ni O Ni O Ni O Ni O Ni O Ni O Ni O Ni O Ni O Ni O Ni O Ni O Ni O Ni O Ni O Ni O Ni O Ni O Ni O Ni O Ni O Ni O Ni O", "substrate_atoms": 32, "positions_from_the_learned_potential_A": [[2.17, 2.17, 7.59], [-0.0, 8.68, 7.57], [4.34, 4.34, 10.47], [2.17, 2.17, 10.48], [2.17, 2.17, 13.68], [0.0, 0.0, 13.68], [0.0, 0.0, 16.75], [2.17, 2.17, 16.75], [2.17, 2.17, 19.82], [0.0, 0.0, 19.82], [0.0, 0.0, 22.89], [2.17, 2.17, 22.89], [-2.16, 6.5, 26.05], [-4.32, 4.34, 26.13], [0.02, 8.51, 28.98], [2.2, 2.21, 28.98], [2.17, 6.52, 7.59], [-0.0, 4.34, 7.57], [-0.0, 4.34, 10.47], [2.17, 6.51, 10.48], [-2.17, 2.17, 13.68], [0.0, 4.35, 13.68], [0.0, 4.35, 16.75], [-2.17, 2.17, 16.75], [-2.17, 2.17, 19.82], [0.0, 4.35, 19.82], [0.0, 4.35, 22.89], [-2.17, 2.17, 22.89], [-2.15, 2.16, 26.05], [0.03, 4.34, 26.13], [0.02, 4.16, 28.98], [-2.15, 2.21, 28.99], [2.2, 2.5, 48.4], [-2.14, 4.68, 48.43], [0.03, 4.68, 48.4], [0.03, 2.51, 48.43], [-2.14, 4.68, 46.36], [0.03, 4.68, 46.34], [0.03, 2.51, 46.36], [2.2, 2.51, 46.34], [0.03, 4.68, 44.3], [0.03, 2.51, 44.29], [2.2, 2.51, 44.3], [-2.14, 4.68, 44.29], [0.03, 2.51, 42.24], [2.2, 2.51, 42.24], [-2.14, 4.68, 42.24], [0.03, 4.68, 42.24], [2.21, 2.5, 40.21], [-2.14, 4.68, 40.21], [0.04, 4.68, 40.21], [0.04, 2.5, 40.21], [-2.13, 4.67, 38.18], [0.04, 4.67, 38.18], [0.04, 2.5, 38.18], [2.21, 2.5, 38.18], [0.04, 4.67, 36.13], [0.04, 2.5, 36.14], [2.21, 2.5, 36.12], [-2.13, 4.67, 36.14], [0.04, 2.5, 34.07], [2.21, 2.5, 34.08], [-2.14, 4.67, 34.07], [0.04, 4.67, 34.1], [2.21, 2.49, 31.94], [-2.14, 4.66, 32.02], [0.04, 4.68, 32.08], [0.04, 2.5, 32.02], [0.03, 0.33, 48.4], [0.03, 6.85, 48.43], [-2.14, 2.5, 48.4], [2.2, 4.68, 48.43], [0.03, 6.85, 46.36], [-2.14, 2.51, 46.34], [2.2, 4.68, 46.36], [0.03, 0.33, 46.34], [-2.14, 2.51, 44.3], [2.2, 4.68, 44.29], [0.03, 0.33, 44.3], [0.03, 6.85, 44.29], [2.2, 4.68, 42.24], [0.03, 0.34, 42.24], [0.03, 6.85, 42.24], [-2.14, 2.51, 42.24], [0.04, 0.33, 40.21], [0.04, 6.85, 40.21], [-2.14, 2.5, 40.21], [2.21, 4.68, 40.21], [0.04, 6.85, 38.18], [-2.13, 2.5, 38.18], [2.21, 4.67, 38.18], [0.04, 0.33, 38.18], [-2.13, 2.5, 36.12], [2.21, 4.67, 36.15], [0.04, 0.33, 36.13], [0.04, 6.84, 36.14], [2.21, 4.67, 34.07], [0.04, 0.33, 34.1], [0.04, 6.85, 34.07], [-2.14, 2.5, 34.08], [0.04, 0.34, 32.08], [0.04, 6.85, 32.01], [-2.14, 2.49, 31.94], [2.21, 4.66, 32.02]], "relaxed_positions_A": [[2.17, 2.17, 7.59], [-0.0, 8.68, 7.57], [4.34, 4.34, 10.47], [2.17, 2.17, 10.48], [2.17, 2.17, 13.68], [0.0, 0.0, 13.68], [0.0, 0.0, 16.75], [2.17, 2.17, 16.75], [2.17, 2.17, 19.82], [0.0, 0.0, 19.82], [0.0, 0.0, 22.89], [2.17, 2.17, 22.89], [-2.16, 6.51, 26.16], [-4.33, 4.36, 26.2], [0.01, 8.48, 29.19], [2.2, 2.22, 29.13], [2.17, 6.52, 7.59], [-0.0, 4.34, 7.57], [-0.0, 4.34, 10.47], [2.17, 6.51, 10.48], [-2.17, 2.17, 13.68], [0.0, 4.35, 13.68], [0.0, 4.35, 16.75], [-2.17, 2.17, 16.75], [-2.17, 2.17, 19.82], [0.0, 4.35, 19.82], [0.0, 4.35, 22.89], [-2.17, 2.17, 22.89], [-2.16, 2.16, 26.16], [0.02, 4.36, 26.2], [0.01, 4.14, 29.19], [-2.15, 2.22, 29.13], [2.19, 2.51, 48.21], [-2.16, 4.69, 48.23], [0.02, 4.69, 48.21], [0.02, 2.52, 48.23], [-2.15, 4.69, 46.16], [0.02, 4.69, 46.14], [0.02, 2.52, 46.16], [2.19, 2.52, 46.14], [0.02, 4.69, 44.11], [0.02, 2.52, 44.09], [2.19, 2.52, 44.11], [-2.15, 4.69, 44.09], [0.02, 2.52, 42.05], [2.19, 2.52, 42.05], [-2.15, 4.69, 42.05], [0.02, 4.69, 42.05], [2.2, 2.51, 40.02], [-2.15, 4.69, 40.02], [0.02, 4.69, 40.02], [0.02, 2.51, 40.02], [-2.15, 4.68, 37.99], [0.03, 4.68, 37.99], [0.03, 2.51, 37.99], [2.2, 2.51, 37.99], [0.03, 4.68, 35.97], [0.03, 2.51, 35.97], [2.2, 2.5, 35.96], [-2.14, 4.68, 35.97], [0.04, 2.5, 33.94], [2.21, 2.5, 33.93], [-2.13, 4.66, 33.94], [0.03, 4.68, 33.96], [2.21, 2.47, 31.86], [-2.13, 4.65, 31.95], [0.05, 4.69, 31.98], [0.04, 2.5, 31.94], [0.02, 0.34, 48.21], [0.02, 6.86, 48.23], [-2.15, 2.52, 48.21], [2.19, 4.69, 48.23], [0.02, 6.86, 46.16], [-2.15, 2.52, 46.14], [2.19, 4.69, 46.16], [0.02, 0.34, 46.14], [-2.15, 2.52, 44.11], [2.19, 4.69, 44.09], [0.02, 0.34, 44.11], [0.02, 6.86, 44.09], [2.19, 4.69, 42.05], [0.02, 0.35, 42.05], [0.02, 6.86, 42.05], [-2.15, 2.52, 42.05], [0.02, 0.34, 40.02], [0.02, 6.86, 40.02], [-2.15, 2.51, 40.02], [2.2, 4.69, 40.02], [0.03, 6.86, 37.99], [-2.15, 2.51, 37.99], [2.2, 4.68, 37.99], [0.03, 0.34, 37.99], [-2.14, 2.5, 35.96], [2.2, 4.68, 35.97], [0.03, 0.33, 35.97], [0.03, 6.85, 35.97], [2.21, 4.66, 33.94], [0.03, 0.33, 33.96], [0.04, 6.85, 33.94], [-2.14, 2.5, 33.93], [0.05, 0.34, 31.98], [0.04, 6.84, 31.94], [-2.13, 2.47, 31.86], [2.21, 4.65, 31.95]], "largest_force_eV_per_A": 0.068}, "notes_on_the_results": {"warnings": ["Spin–orbit coupling may close or invert PbSe's gap, so its edges may be out by a few tenths of an eV.", "The comparison with measurements had no search of the whole zone, and took every spin–orbit shift from r²SCAN, so it doesn't test how the edges of PbSe are found here."]}, "run_times": ["structure search with the learned potential PET-MAD and D3 (104 atoms): 173 s on 16 vCPUs (AMD EPYC).", "r²SCAN+rVV10 potentials and edges of a bulk crystal in our DFT code, 2 runs (2 to 4 atoms): 4 to 7 s each on 16 vCPUs (AMD EPYC).", "HSE06 band edges of a bulk crystal in our DFT code, 2 runs (2 to 4 atoms): 6 to 9 s each on 16 vCPUs (AMD EPYC).", "r²SCAN+rVV10 relaxation of a slab in our DFT code, 3 runs (32 to 104 atoms): 183 to 3,620 s each on 16 vCPUs (Intel Xeon).", "r²SCAN+rVV10 single point of a slab in our DFT code, 3 runs (32 to 104 atoms): 15 to 291 s each on 16 vCPUs (AMD EPYC, Intel Xeon).", "HSE06 band edges of PbSe, at listed points and over the zone, in our DFT code (2 atoms): 9 s on 16 vCPUs (Intel Xeon).", "HSE06 band edges of PbSe over the zone, without and with spin–orbit coupling, each started from r²SCAN, in our DFT code (2 atoms): 41 s on 16 vCPUs (Intel Xeon).", "HSE06 band edges of NiO, at listed points and over the zone, in our DFT code (4 atoms): 10 s on 16 vCPUs (AMD EPYC)."]}